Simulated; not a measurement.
{"series": "Adsorption of SiF4 on the hydroxylated (100) faces of Si and Ge", "what_changes": "the share of Ge", "about": "These values are gathered from the members' own records, and the series may have further members that aren't given here. A pair of members is compared in the methods that have both. The methods disagree on it if two put it in opposite orders, each by more than any stated margin, and it's otherwise too close to tell if one is within that margin. Signs are counted likewise. A percentage is null where the mean size is within the margin. Agreement between methods doesn't show that they're right.", "quantities": [{"quantity": "adsorption energy, in eV", "methods_and_checks": ["Plane-wave PAW DFT, with one adsorbate in a periodic slab's cell. A learned potential proposed the poses, r²SCAN+rVV10 relaxed the best, and the other functionals took its lowest structure, which they relaxed again on metals and left as it was elsewhere, so another form may be lower in them. Each value is for the lowest structure found in which the adsorbate stays whole, counted from the clean slab and the free adsorbate, and is negative for binding. A member that reacted in every start, or in effect in its lowest structure, is missing. Reactions weren't searched for and no barrier was calculated, so a member with no remark on a lower product may be only metastable too. Members can also differ in their cell, as each one's coverage shows, and unlike surfaces in their slab's thickness and in how fully they're ended."], "members": [{"member": "Si(100)-(2×1), with one OH and one H on each dimer, and every OH on the same side of the row", "note": "0.8 per nm²; hydrogen-bonded; counted from a metastable form of the clean slab; its class is unchecked against measurements", "r²SCAN+rVV10": -0.43, "rev-vdW-DF2": -0.32, "RPBE-D3": -0.25, "HSE06-D3": -0.39, "ωB97M-V": -0.44}, {"member": "Si₀.₅Ge₀.₅(100), with OH on each dimer's Si and H on its Ge, on alternate sides of the row", "note": "0.8 per nm²; hydrogen-bonded; its class is unchecked against measurements", "r²SCAN+rVV10": -0.46, "rev-vdW-DF2": -0.32, "RPBE-D3": -0.26, "HSE06-D3": -0.42, "ωB97M-V": -0.46}, {"member": "Ge(100)-(2×1), with one OH and one H on each dimer, and every OH on the same side of the row", "note": "0.8 per nm²; Si bonded to the surface's O at 1.88 Å, hydrogen-bonded; its class is unchecked against measurements", "r²SCAN+rVV10": -0.69, "rev-vdW-DF2": -0.54, "RPBE-D3": -0.31, "HSE06-D3": -0.59, "ωB97M-V": -0.68}], "agreement": {"margin": 0.05, "all methods": {"on_each_member's_sign": {"agree": 3, "disagree": 0}, "on_each_pair's_order": {"agree": 1, "disagree": 0, "too_close_to_tell": 2}}, "rev-vdW-DF2 against r²SCAN+rVV10": {"on_each_member's_sign": {"agree": 3, "disagree": 0}, "on_each_pair's_order": {"agree": 2, "disagree": 0, "too_close_to_tell": 1}, "mean_difference": 0.133, "mean_absolute_difference_as_percent_of_the_mean_size": 25.3, "mean_absolute_difference_in_changes_between_members_as_percent_of_their_mean_size": 15.4}, "RPBE-D3 against r²SCAN+rVV10": {"on_each_member's_sign": {"agree": 3, "disagree": 0}, "on_each_pair's_order": {"agree": 1, "disagree": 0, "too_close_to_tell": 2}, "mean_difference": 0.253, "mean_absolute_difference_as_percent_of_the_mean_size": 48.1, "mean_absolute_difference_in_changes_between_members_as_percent_of_their_mean_size": 76.9}, "HSE06-D3 against r²SCAN+rVV10": {"on_each_member's_sign": {"agree": 3, "disagree": 0}, "on_each_pair's_order": {"agree": 2, "disagree": 0, "too_close_to_tell": 1}, "mean_difference": 0.06, "mean_absolute_difference_as_percent_of_the_mean_size": 11.4, "mean_absolute_difference_in_changes_between_members_as_percent_of_their_mean_size": 23.1}, "ωB97M-V against r²SCAN+rVV10": {"on_each_member's_sign": {"agree": 3, "disagree": 0}, "on_each_pair's_order": {"agree": 2, "disagree": 0, "too_close_to_tell": 1}, "mean_difference": 0.0, "mean_absolute_difference_as_percent_of_the_mean_size": 1.3, "mean_absolute_difference_in_changes_between_members_as_percent_of_their_mean_size": 7.7}}}]}